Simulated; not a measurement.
{"formula": "La3Tc2O10", "space_group": "C2/m", "property": "orbital make-up of the electronic states", "method": {"name": "r²SCAN, with Löwdin's projections of the states", "program": "our DFT code", "known_error": "In our tests on 61 crystals, our DFT code and VASP agreed within 0.05 eV on a centre and 1 point on a share nine times in ten, but another choice of orbitals often changes a share by 10 to 60% of itself, and typically moves a centre by 0.1 eV, or by 0.3 for an early metal's d and 0.7 for a metal's p."}, "notes": ["Our DFT code projects the states on free atoms' orbitals, made orthogonal by Löwdin's method, and our own script averages over energy, so counts and shares are approximate.", "A shell's centre is the mean energy of the middle 80% of its filled states, over all its element's atoms, and its marks are the means around their 10% and 90% points. Its count includes its share of the bonds, so a formally empty shell has one too.", "What a shell has below the lowest energy that is counted, as in the 2s bands of N, O and F, is left out, so its count can be short.", "Energies are from the valence-band top, and states are counted down to −12 eV. A shell may have gaps between its marks, so its centre is a mean and needn't be a level. Weight in a distant band can pull a mark far out, and the centre too.", "The shares of the highest filled and the lowest empty state are means over any states that are degenerate with them. Those within 0.3 eV can differ, since a flatter band nearby can outweigh that state.", "The rest of the states lies in shells that aren't named, such as most elements' outer s, or in no orbital, as between the atoms. Most metals' empty p shells aren't projected on, so their neighbours' counts and shares take in part of that weight.", "The d shell of La is wide enough to take in part of the neighbours' states, so its weight in the filled states can be too high.", "The f shell of La is empty in the free atom, so its count is mixed in from other states, and its weight in the filled states depends much on the projection.", "The remaining notes are on the crystal's structure and ground state.", "r²SCAN can choose the wrong magnetic order, or give one to a crystal that really has none."], "caution": "The crystal's structure or ground state is in some doubt; see the notes after the results.", "structure": {"cell": {"a": 7.859, "b": 7.801, "c": 7.14, "beta": 114.8}, "sites": [["La", "2a", 0, 0, 0], ["La", "4h", 0, 0.2586, 0.5], ["Tc", "4i", 0.3638, 0, 0.8274], ["O", "4i", 0.0953, 0, 0.7198], ["O", "4i", 0.3249, 0, 0.5261], ["O", "4i", 0.3532, 0, 0.0928], ["O", "8j", 0.1287, 0.2665, 0.2112]], "relaxed_in": "r²SCAN", "starting_structure": "a guess, made by putting other elements into another crystal's structure, and relaxing or resizing it with learned potentials"}, "values": {"filled_shells": {"La 5d": {"electrons_per_atom": 1.1, "centre_eV": -3.88, "lower_mark_eV": -6.3, "upper_mark_eV": -1.7}, "La 4f": {"electrons_per_atom": 0.2, "centre_eV": -2.78, "lower_mark_eV": -5.1, "upper_mark_eV": -1.4}, "Tc 4d": {"electrons_per_atom": 4.5, "centre_eV": -5.22, "lower_mark_eV": -6.7, "upper_mark_eV": -1.1}, "O 2p": {"electrons_per_atom": 4.7, "centre_eV": -3.46, "lower_mark_eV": -6.1, "upper_mark_eV": -1.6}}, "shares_within_0.3_eV_of_the_valence_band_top_percent": {"Tc 4d": 48, "O 2p": 44, "La 5d": 5, "La 4f": 1, "the rest": 3}, "shares_within_0.3_eV_of_the_conduction_band_bottom_percent": {"Tc 4d": 56, "O 2p": 35, "La 5d": 5, "La 4f": 1, "the rest": 3}, "shares_of_the_highest_filled_state_percent": {"Tc 4d": 47, "O 2p": 44, "La 5d": 5, "La 4f": 1, "the rest": 3}, "shares_of_the_lowest_empty_state_percent": {"Tc 4d": 62, "O 2p": 24, "La 5d": 11, "La 4f": 1, "the rest": 2}}, "ground_state": {"method": "r²SCAN", "program": "our DFT code", "energy_above_hull_meV_per_atom": 3, "magnetic_order": "antiferromagnetic"}, "notes_on_the_results": {"notes": ["The remaining notes are on the crystal's structure and ground state.", "In r²SCAN, a gap as narrow as this crystal's is often half the real one, or less."]}, "run_times": {"this_property": ["Our DFT code, r²SCAN single point with density of states (30 atoms, 72 k-points, 528-point k-mesh for the density of states, spin-polarised): 16 min on 16 vCPUs (Intel Xeon)."]}}